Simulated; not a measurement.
{"material": "I4/mmm Ba₂SnO₄(001) on Cmce BaB₂Se₆(001)", "family": "junctions of semiconductors and insulators", "design": {"substrate": "BaB2Se6", "film": "Ba2SnO4", "fit": 1}, "method": "One abrupt interface between two stoichiometric slabs in vacuum, at 0 K, with the film strained to the substrate. Each crystal was relaxed beforehand in r²SCAN+rVV10 in VASP. The learned potential PET-MAD ranked its faces and endings, and with D3 chose the arrangement, and but for a ferromagnet set the film's thinning and inner displacements and each slab's far face, which DFT holds as they are. r²SCAN+rVV10 in our DFT code (PAW, 480 eV, dipole correction) relaxed up to 6 Å on each side of the interface, and the same atoms of each slab alone, for up to three pairs of endings. The values are those of the pair with the highest work of separation less what its two cuts cost in the potential. Band edges are those of the unstrained bulk crystals in HSE06, plus any spin–orbit shift from r²SCAN in VASP, lined up by the atoms' potentials in each slab's middle, and followed to the interface along any field there.", "check_against_measurements": {"summary": "The valence offsets were compared with published measurements on 103 pairs, whatever face was measured, and the conduction offsets on 40, many of them derived from measured gaps. They were 0.91 and 0.93 eV off (root mean square). Half of the valence offsets were within 0.38 eV, but 19 missed by over 1 eV, and the worst by 3.9 eV. Sorted afterwards, those with a face that is said to be made neutral by a partly filled plane, or with a warning of a field, did no better than predicting no change, and those with a gap of over 6 eV were about 1.2 eV off. The work and the dipole are unchecked. About a fifth of the library was added after this comparison: most of its magnets, ordered alloys and semimetals, every crystal of over 24 atoms, and those with Pr, Nd or a noble gas.", "properties": {"valence offset": {"bar": "missed, with a mean error in a change of 0.92 eV, against a bar of 0.35 and 1.76 for predicting no change", "least_change_taken_as_resolved": "0.95 eV"}, "conduction offset": {"bar": "missed, with a mean error in a change of 0.70 eV, against a bar of 0.35 and 1.42 for predicting no change", "least_change_taken_as_resolved": "0.95 eV"}}}, "known_limit": "Our DFT code often warns that a k-mesh, which is shifted off Γ, lacks the crystal's symmetry. For 107 bulk crystals with that warning, the HSE06 gaps were within 0.1 eV of VASP's. Its effect on the slabs is untested.", "warnings": ["Nothing tests whether the two crystals would react, or whether this interface could be grown. Other faces, endings or oxygen contents can give very different values."], "substrate": {"formula": "BaB2Se6", "space_group": "Cmce", "lattice_lengths_A": [11.283, 7.697, 10.299], "face": "(001)", "cells_in_the_ending": 1, "outer_planes_before_relaxing": "Se, Se₂ at 0.5 Å, BaB₂ at 1.4 Å, Se₂ at 2.4 Å", "hse06_gap_eV": 2.59, "spin_orbit_coupling_included": true, "bare_ionisation_energy_eV": 6.03, "bare_electron_affinity_eV": 3.44}, "film": {"formula": "Ba2SnO4", "space_group": "I4/mmm", "lattice_lengths_A": [4.144, 4.144, 13.277], "face": "(001)", "cells_in_the_ending": 1, "outer_planes_before_relaxing": "BaO, SnO₂ at 2.1 Å", "hse06_gap_eV": 4.42, "spin_orbit_coupling_included": true, "bare_ionisation_energy_eV": 4.71, "bare_electron_affinity_eV": 0.29}, "fit": "8 cells of Ba₂SnO₄(001) on 3 of BaB₂Se₆(001), with [110] along [100], in 130.3 Å² and 276 atoms; the film is strained by −1.5% and −3.7% in the plane and +2.2% along its normal", "values": {"valence_offset_eV": 0.76, "conduction_offset_eV": 2.59, "work_of_separation_J_per_m2": 0.31, "shortest_distance_across_A": 3.14, "interface_dipole_eV": -0.56, "alignment": "staggered (type II), with the lower conduction edge in BaB₂Se₆ and the higher valence edge in Ba₂SnO₄"}, "standard_errors": {}, "definitions": {"valence_offset_eV": "The film's valence edge less the substrate's.", "conduction_offset_eV": "The film's conduction edge less the substrate's.", "work_of_separation_J_per_m2": "The energy to part the interface into two relaxed slabs, with the film still strained.", "shortest_distance_across_A": "The shortest distance between an atom of the substrate and one of the film.", "interface_dipole_eV": "How far joining raises the film's levels against the substrate's, from where a common vacuum level puts them."}, "search": ["the learned potential PET-MAD, with D3's dispersion, relaxed 32 placings, and has a work of separation of 0.39 J/m² for this one", "BaB₂Se₆ ends, before relaxing and in one cell of its face, in Se, Se₂ at 0.5 Å, BaB₂ at 1.4 Å, Se₂ at 2.4 Å", "Ba₂SnO₄ ends, before relaxing and in one cell of its face, in BaO, SnO₂ at 2.1 Å"], "other_endings": [], "bonding": "shortest distance across 3.14 Å (O–Se, the film's atom first); contacts within 1.17 times their covalent radii and 0.7 Å of both atoms' shortest: Ba–Se 8.4 per nm² at 3.40–3.91 Å", "structure": {"cell_A": [[9.321, 6.359, 0.0], [-11.167, 6.359, 0.0], [0.0, 0.0, 53.76]], "symbols": "Se Se Se Ba B B Se Se Se Se Se Se Ba B B Se Se Se Se Se Se Ba B B Se Se Se Se Se Se Ba B B Se Se Se Se Se Se Ba B B Se Se Se Se Se Se Ba B B Se Se Se Se Se Se Ba B B Se Se Se Se Se Se Ba B B Se Se Se Se Se Se Ba B B Se Se Se Se Se Se Ba B B Se Se Se Se Se Se Ba B B Se Se Se Se Se Se Ba B B Se Se Se O Ba Sn O O Ba O O Ba Sn O O Ba O O Ba Sn O O Ba O O Ba Sn O O Ba O O Ba Sn O O Ba O O Ba Sn O O Ba O O Ba Sn O O Ba O O Ba Sn O O Ba O O Ba Sn O O Ba O O Ba Sn O O Ba O O Ba Sn O O Ba O O Ba Sn O O Ba O O Ba Sn O O Ba O O Ba Sn O O Ba O O Ba Sn O O Ba O O Ba Sn O O Ba O O Ba Sn O O Ba O O Ba Sn O O Ba O O Ba Sn O O Ba O O Ba Sn O O Ba O O Ba Sn O O Ba O O Ba Sn O O Ba O O Ba Sn O O Ba O O Ba Sn O O Ba O", "substrate_atoms": 108, "positions_from_the_learned_potential_A": [[-0.2, 10.3, 7.45], [-0.62, 7.12, 7.82], [2.92, 9.53, 7.81], [-4.36, 6.38, 9.19], [1.33, 10.31, 8.82], [-0.77, 8.87, 8.82], [-7.72, 5.74, 9.74], [-2.54, 9.27, 9.74], [0.64, 9.07, 10.35], [-1.41, 12.07, 12.58], [-3.19, 8.86, 13.04], [-7.09, 6.2, 13.04], [0.32, 9.54, 14.02], [-5.4, 5.64, 14.02], [-3.28, 7.08, 14.02], [-5.49, 3.85, 14.99], [-1.59, 6.51, 14.99], [2.05, 7.0, 15.45], [-0.12, 10.18, 17.73], [-0.83, 7.03, 18.19], [3.08, 9.69, 18.19], [-4.34, 6.36, 19.17], [1.38, 10.26, 19.17], [-0.74, 8.82, 19.17], [-7.85, 5.69, 20.14], [-2.43, 9.38, 20.14], [0.76, 8.89, 20.6], [-1.58, 12.15, 22.82], [-3.16, 8.91, 23.37], [-7.2, 5.98, 23.49], [0.22, 9.48, 23.91], [-5.43, 5.59, 24.43], [-3.36, 7.1, 24.29], [-5.24, 3.83, 25.47], [-1.7, 6.45, 25.27], [1.85, 7.05, 25.66], [4.14, 3.94, 7.45], [-7.45, 7.12, 7.82], [-3.91, 9.53, 7.81], [-0.02, 0.02, 9.19], [5.67, 3.95, 8.82], [3.57, 2.52, 8.82], [5.94, 5.74, 9.74], [1.8, 2.91, 9.74], [-6.19, 9.07, 10.35], [2.93, 5.71, 12.58], [1.15, 2.51, 13.04], [6.57, 6.2, 13.04], [-6.51, 9.54, 14.02], [-2.9, 11.99, 14.02], [-10.11, 7.08, 14.02], [-2.99, 10.21, 14.99], [-8.41, 6.51, 14.99], [-4.78, 7.0, 15.45], [4.22, 3.82, 17.73], [-7.65, 7.03, 18.19], [-3.75, 9.69, 18.19], [0.0, 0.0, 19.17], [-5.45, 10.26, 19.17], [3.6, 2.46, 19.17], [5.81, 5.69, 20.14], [1.91, 3.02, 20.14], [-6.07, 8.89, 20.6], [2.85, 5.84, 22.84], [1.3, 2.47, 23.36], [6.37, 6.07, 23.46], [4.59, 3.14, 24.0], [8.16, 5.64, 24.33], [0.99, 0.7, 24.31], [-2.96, 10.23, 25.35], [-8.64, 6.21, 25.38], [-4.84, 7.09, 25.7], [-2.69, 3.94, 7.45], [6.21, 7.12, 7.82], [0.42, 3.17, 7.81], [2.47, 6.38, 9.19], [-1.16, 3.95, 8.82], [-3.26, 2.52, 8.82], [-0.89, 5.74, 9.74], [-5.03, 2.91, 9.74], [-1.85, 2.71, 10.35], [-3.9, 5.71, 12.58], [3.64, 8.86, 13.04], [-0.26, 6.2, 13.04], [-2.17, 3.18, 14.02], [1.43, 5.64, 14.02], [3.55, 7.08, 14.02], [1.34, 3.85, 14.99], [5.24, 6.51, 14.99], [-0.44, 0.64, 15.45], [-2.61, 3.82, 17.73], [6.0, 7.03, 18.19], [0.58, 3.33, 18.19], [2.49, 6.36, 19.17], [-1.11, 3.9, 19.17], [-3.23, 2.46, 19.17], [-1.02, 5.69, 20.14], [-4.92, 3.02, 20.14], [-1.73, 2.54, 20.6], [-4.06, 5.78, 22.85], [3.77, 8.86, 23.51], [-0.41, 6.05, 23.31], [-2.17, 3.2, 24.0], [1.34, 5.64, 24.25], [3.48, 7.06, 24.41], [1.45, 3.88, 25.27], [5.07, 6.31, 25.46], [-0.57, 0.74, 25.64], [3.18, 2.66, 46.31], [1.56, 5.04, 46.25], [3.18, 2.66, 44.24], [1.2, 3.05, 44.24], [3.53, 4.64, 44.24], [1.55, 5.04, 42.24], [3.18, 2.66, 42.14], [1.56, 5.04, 39.58], [3.18, 2.65, 39.48], [1.56, 5.04, 37.47], [3.54, 4.64, 37.47], [1.21, 3.05, 37.47], [-0.07, 7.42, 35.46], [1.56, 5.04, 35.37], [3.18, 2.67, 32.81], [1.56, 5.04, 32.68], [3.19, 2.66, 30.7], [1.2, 3.02, 30.7], [3.51, 4.66, 30.7], [1.56, 5.05, 28.67], [-0.08, 7.44, 28.66], [3.89, 6.63, 46.31], [2.26, 9.01, 46.25], [3.89, 6.63, 44.24], [1.91, 7.03, 44.24], [4.24, 8.62, 44.24], [2.26, 9.01, 42.24], [3.89, 6.63, 42.14], [2.26, 9.01, 39.58], [3.89, 6.63, 39.48], [2.26, 9.01, 37.47], [4.24, 8.61, 37.47], [1.91, 7.02, 37.47], [-8.69, 5.04, 35.46], [2.26, 9.01, 35.37], [3.89, 6.63, 32.81], [2.27, 9.01, 32.69], [3.9, 6.64, 30.7], [1.92, 7.06, 30.7], [4.28, 8.62, 30.71], [2.26, 9.03, 28.67], [-8.69, 5.04, 28.66], [7.84, 5.84, 46.31], [-3.1, 1.86, 46.25], [7.84, 5.84, 44.24], [5.86, 6.23, 44.24], [-1.13, 1.46, 44.24], [-3.11, 1.86, 42.24], [7.84, 5.84, 42.14], [-3.1, 1.86, 39.58], [7.84, 5.83, 39.48], [-3.1, 1.86, 37.47], [-1.12, 1.46, 37.47], [5.87, 6.23, 37.47], [-4.73, 4.24, 35.46], [-3.1, 1.86, 35.37], [7.85, 5.85, 32.82], [-3.1, 1.87, 32.68], [7.85, 5.84, 30.71], [5.86, 6.2, 30.73], [-1.15, 1.47, 30.7], [-3.1, 1.86, 28.64], [-4.74, 4.25, 28.64], [-0.77, 3.45, 46.31], [-2.4, 5.84, 46.25], [-0.77, 3.45, 44.24], [-2.75, 3.85, 44.24], [-0.42, 5.44, 44.24], [-2.4, 5.83, 42.24], [-0.77, 3.45, 42.14], [-2.4, 5.83, 39.58], [-0.77, 3.45, 39.48], [-2.4, 5.83, 37.47], [-0.42, 5.43, 37.47], [-2.75, 3.84, 37.47], [-4.03, 8.22, 35.46], [-2.4, 5.83, 35.37], [-0.77, 3.45, 32.8], [-2.4, 5.83, 32.69], [-0.77, 3.45, 30.69], [-2.74, 3.89, 30.71], [-0.38, 5.43, 30.72], [-2.42, 5.85, 28.68], [-4.0, 8.25, 28.67], [-0.07, 7.43, 46.31], [-1.7, 9.81, 46.25], [-0.07, 7.42, 44.24], [-2.05, 7.82, 44.24], [0.28, 9.41, 44.24], [-1.7, 9.81, 42.24], [-0.07, 7.43, 42.14], [-1.7, 9.81, 39.58], [-0.07, 7.42, 39.48], [-1.7, 9.81, 37.47], [0.28, 9.41, 37.47], [-2.05, 7.82, 37.47], [7.84, 5.83, 35.46], [-1.7, 9.81, 35.37], [-0.05, 7.42, 32.82], [-1.7, 9.81, 32.7], [-0.07, 7.42, 30.71], [-2.05, 7.78, 30.75], [0.25, 9.42, 30.74], [-1.68, 9.8, 28.69], [7.83, 5.81, 28.66], [-4.73, 4.25, 46.31], [-6.36, 6.63, 46.25], [-4.73, 4.25, 44.24], [-6.71, 4.64, 44.24], [-4.38, 6.23, 44.24], [-6.36, 6.63, 42.24], [-4.73, 4.25, 42.14], [-6.36, 6.63, 39.58], [-4.73, 4.24, 39.48], [-6.36, 6.63, 37.47], [-4.38, 6.23, 37.47], [-6.71, 4.64, 37.47], [3.18, 2.65, 35.46], [-6.36, 6.63, 35.37], [-4.72, 4.25, 32.81], [-6.36, 6.63, 32.7], [-4.73, 4.25, 30.7], [-6.71, 4.61, 30.73], [-4.41, 6.24, 30.72], [-6.38, 6.63, 28.7], [3.21, 2.65, 28.64], [-4.03, 8.22, 46.31], [5.51, 4.25, 46.25], [-4.03, 8.22, 44.24], [-6.01, 8.62, 44.24], [-3.68, 10.21, 44.24], [5.51, 4.24, 42.24], [-4.03, 8.22, 42.14], [5.51, 4.24, 39.58], [-4.03, 8.22, 39.48], [5.51, 4.24, 37.47], [-3.67, 10.2, 37.47], [-6.0, 8.61, 37.47], [3.89, 6.63, 35.46], [5.51, 4.24, 35.37], [-4.03, 8.21, 32.83], [5.51, 4.25, 32.69], [-4.02, 8.22, 30.72], [-5.99, 8.65, 30.73], [-3.63, 10.2, 30.76], [5.54, 4.24, 28.66], [3.91, 6.64, 28.63], [-8.69, 5.04, 46.31], [0.85, 1.07, 46.25], [-8.69, 5.04, 44.24], [-1.35, 11.79, 44.24], [-8.34, 7.03, 44.24], [0.85, 1.07, 42.24], [-8.69, 5.04, 42.14], [0.85, 1.06, 39.58], [-8.69, 5.04, 39.48], [0.85, 1.06, 37.47], [-8.33, 7.02, 37.47], [-1.34, 11.79, 37.47], [-0.77, 3.45, 35.46], [0.85, 1.06, 35.37], [-8.68, 5.05, 32.83], [0.85, 1.08, 32.69], [-8.69, 5.04, 30.72], [-1.34, 11.83, 30.73], [-8.3, 7.03, 30.73], [0.87, 1.07, 28.7], [-0.79, 3.46, 28.63]], "relaxed_positions_A": [[-0.2, 10.3, 7.45], [-0.62, 7.12, 7.82], [2.92, 9.53, 7.81], [-4.36, 6.38, 9.19], [1.33, 10.31, 8.82], [-0.77, 8.87, 8.82], [-7.72, 5.74, 9.74], [-2.54, 9.27, 9.74], [0.64, 9.07, 10.35], [-1.41, 12.07, 12.58], [-3.19, 8.86, 13.04], [-7.09, 6.2, 13.04], [0.32, 9.54, 14.02], [-5.4, 5.64, 14.02], [-3.28, 7.08, 14.02], [-5.49, 3.85, 14.99], [-1.59, 6.51, 14.99], [2.05, 7.0, 15.45], [-0.12, 10.18, 17.73], [-0.83, 7.03, 18.19], [3.08, 9.69, 18.19], [-4.34, 6.36, 19.17], [1.38, 10.26, 19.17], [-0.74, 8.82, 19.17], [-7.85, 5.69, 20.14], [-2.43, 9.38, 20.14], [0.76, 8.89, 20.6], [-1.57, 12.13, 22.81], [-3.15, 8.95, 23.36], [-7.18, 6.0, 23.47], [0.22, 9.51, 24.02], [-5.41, 5.61, 24.42], [-3.35, 7.13, 24.26], [-5.24, 3.86, 25.5], [-1.68, 6.49, 25.25], [1.85, 7.06, 25.66], [4.14, 3.94, 7.45], [-7.45, 7.12, 7.82], [-3.91, 9.53, 7.81], [-0.02, 0.02, 9.19], [5.67, 3.95, 8.82], [3.57, 2.52, 8.82], [5.94, 5.74, 9.74], [1.8, 2.91, 9.74], [-6.19, 9.07, 10.35], [2.93, 5.71, 12.58], [1.15, 2.51, 13.04], [6.57, 6.2, 13.04], [-6.51, 9.54, 14.02], [-2.9, 11.99, 14.02], [-10.11, 7.08, 14.02], [-2.99, 10.21, 14.99], [-8.41, 6.51, 14.99], [-4.78, 7.0, 15.45], [4.22, 3.82, 17.73], [-7.65, 7.03, 18.19], [-3.75, 9.69, 18.19], [0.0, 0.0, 19.17], [-5.45, 10.26, 19.17], [3.6, 2.46, 19.17], [5.81, 5.69, 20.14], [1.91, 3.02, 20.14], [-6.07, 8.89, 20.6], [2.88, 5.83, 22.84], [1.31, 2.49, 23.34], [6.37, 6.12, 23.46], [4.61, 3.17, 24.04], [8.15, 5.67, 24.32], [1.0, 0.71, 24.28], [-3.0, 10.26, 25.35], [-8.62, 6.26, 25.36], [-4.83, 7.11, 25.68], [-2.69, 3.94, 7.45], [6.21, 7.12, 7.82], [0.42, 3.17, 7.81], [2.47, 6.38, 9.19], [-1.16, 3.95, 8.82], [-3.26, 2.52, 8.82], [-0.89, 5.74, 9.74], [-5.03, 2.91, 9.74], [-1.85, 2.71, 10.35], [-3.9, 5.71, 12.58], [3.64, 8.86, 13.04], [-0.26, 6.2, 13.04], [-2.17, 3.18, 14.02], [1.43, 5.64, 14.02], [3.55, 7.08, 14.02], [1.34, 3.85, 14.99], [5.24, 6.51, 14.99], [-0.44, 0.64, 15.45], [-2.61, 3.82, 17.73], [6.0, 7.03, 18.19], [0.58, 3.33, 18.19], [2.49, 6.36, 19.17], [-1.11, 3.9, 19.17], [-3.23, 2.46, 19.17], [-1.02, 5.69, 20.14], [-4.92, 3.02, 20.14], [-1.73, 2.54, 20.6], [-4.02, 5.78, 22.84], [3.76, 8.89, 23.52], [-0.4, 6.09, 23.29], [-2.16, 3.22, 24.01], [1.36, 5.66, 24.23], [3.49, 7.08, 24.42], [1.43, 3.89, 25.25], [5.08, 6.35, 25.49], [-0.56, 0.77, 25.62], [3.19, 2.67, 46.28], [1.57, 5.05, 46.22], [3.19, 2.67, 44.21], [1.21, 3.06, 44.21], [3.54, 4.65, 44.21], [1.56, 5.05, 42.21], [3.19, 2.67, 42.11], [1.57, 5.05, 39.55], [3.19, 2.66, 39.45], [1.57, 5.05, 37.44], [3.55, 4.65, 37.44], [1.21, 3.06, 37.44], [-0.06, 7.43, 35.43], [1.57, 5.05, 35.34], [3.19, 2.68, 32.77], [1.56, 5.05, 32.66], [3.19, 2.67, 30.66], [1.21, 3.04, 30.66], [3.52, 4.66, 30.66], [1.57, 5.05, 28.66], [-0.08, 7.46, 28.6], [3.89, 6.64, 46.28], [2.27, 9.03, 46.22], [3.89, 6.64, 44.21], [1.92, 7.04, 44.21], [4.25, 8.63, 44.21], [2.27, 9.02, 42.21], [3.9, 6.64, 42.11], [2.27, 9.02, 39.55], [3.9, 6.64, 39.45], [2.27, 9.02, 37.44], [4.25, 8.62, 37.44], [1.92, 7.03, 37.44], [-8.68, 5.05, 35.43], [2.27, 9.02, 35.34], [3.89, 6.65, 32.76], [2.27, 9.02, 32.67], [3.9, 6.64, 30.65], [1.93, 7.06, 30.63], [4.27, 8.62, 30.63], [2.27, 9.03, 28.65], [-8.68, 5.04, 28.6], [7.85, 5.85, 46.28], [-3.09, 1.87, 46.22], [7.85, 5.85, 44.21], [5.87, 6.24, 44.21], [-1.12, 1.47, 44.21], [-3.1, 1.87, 42.21], [7.85, 5.85, 42.11], [-3.09, 1.87, 39.55], [7.85, 5.84, 39.45], [-3.09, 1.87, 37.44], [-1.12, 1.47, 37.44], [5.87, 6.24, 37.44], [-4.72, 4.25, 35.43], [-3.09, 1.87, 35.34], [7.85, 5.86, 32.78], [-3.09, 1.87, 32.67], [7.85, 5.84, 30.68], [5.87, 6.22, 30.67], [-1.14, 1.48, 30.65], [-3.08, 1.85, 28.64], [-4.72, 4.26, 28.57], [-0.77, 3.46, 46.28], [-2.39, 5.85, 46.22], [-0.77, 3.46, 44.21], [-2.74, 3.86, 44.21], [-0.41, 5.45, 44.21], [-2.39, 5.85, 42.21], [-0.77, 3.46, 42.11], [-2.39, 5.84, 39.55], [-0.76, 3.46, 39.45], [-2.39, 5.84, 37.44], [-0.41, 5.45, 37.44], [-2.74, 3.86, 37.44], [-4.02, 8.23, 35.43], [-2.39, 5.84, 35.34], [-0.77, 3.46, 32.76], [-2.39, 5.84, 32.67], [-0.77, 3.46, 30.65], [-2.74, 3.88, 30.65], [-0.39, 5.44, 30.66], [-2.41, 5.86, 28.67], [-4.0, 8.26, 28.63], [-0.06, 7.44, 46.28], [-1.69, 9.82, 46.22], [-0.06, 7.44, 44.21], [-2.04, 7.83, 44.21], [0.29, 9.42, 44.21], [-1.69, 9.82, 42.21], [-0.06, 7.44, 42.11], [-1.69, 9.82, 39.55], [-0.06, 7.43, 39.45], [-1.69, 9.82, 37.44], [0.29, 9.42, 37.44], [-2.04, 7.83, 37.44], [7.85, 5.84, 35.43], [-1.69, 9.82, 35.34], [-0.04, 7.42, 32.77], [-1.68, 9.82, 32.68], [-0.06, 7.43, 30.66], [-2.04, 7.8, 30.7], [0.27, 9.43, 30.69], [-1.69, 9.81, 28.69], [7.83, 5.81, 28.61], [-4.72, 4.26, 46.28], [-6.35, 6.64, 46.22], [-4.72, 4.26, 44.21], [-6.7, 4.65, 44.21], [-4.37, 6.24, 44.21], [-6.35, 6.64, 42.21], [-4.72, 4.26, 42.11], [-6.35, 6.64, 39.55], [-4.72, 4.25, 39.45], [-6.35, 6.64, 37.44], [-4.37, 6.24, 37.44], [-6.7, 4.65, 37.44], [3.19, 2.66, 35.43], [-6.35, 6.64, 35.34], [-4.72, 4.25, 32.76], [-6.35, 6.64, 32.68], [-4.72, 4.25, 30.66], [-6.7, 4.63, 30.66], [-4.4, 6.24, 30.66], [-6.37, 6.65, 28.68], [3.21, 2.66, 28.59], [-4.02, 8.23, 46.28], [5.52, 4.26, 46.22], [-4.02, 8.23, 44.21], [-6.0, 8.63, 44.21], [-3.67, 10.22, 44.21], [5.52, 4.26, 42.21], [-4.02, 8.23, 42.11], [5.52, 4.25, 39.55], [-4.02, 8.23, 39.45], [5.52, 4.25, 37.44], [-3.66, 10.21, 37.44], [-6.0, 8.62, 37.44], [3.9, 6.64, 35.43], [5.52, 4.25, 35.34], [-4.02, 8.21, 32.78], [5.52, 4.26, 32.68], [-4.02, 8.23, 30.69], [-5.99, 8.65, 30.69], [-3.64, 10.21, 30.72], [5.55, 4.25, 28.67], [3.93, 6.64, 28.56], [-8.68, 5.05, 46.28], [0.86, 1.08, 46.22], [-8.68, 5.05, 44.21], [-1.34, 11.8, 44.21], [-8.33, 7.04, 44.21], [0.86, 1.08, 42.21], [-8.68, 5.05, 42.11], [0.86, 1.07, 39.55], [-8.68, 5.05, 39.45], [0.86, 1.07, 37.44], [-8.33, 7.04, 37.44], [-1.34, 11.8, 37.44], [-0.76, 3.46, 35.43], [0.86, 1.07, 35.34], [-8.67, 5.05, 32.77], [0.86, 1.08, 32.67], [-8.68, 5.05, 30.67], [-1.33, 11.83, 30.68], [-8.3, 7.03, 30.68], [0.87, 1.08, 28.69], [-0.77, 3.46, 28.58]], "largest_force_eV_per_A": 0.026}, "run_times": ["structure search with the learned potential PET-MAD and D3 (276 atoms): 587 s on 16 vCPUs (AMD EPYC).", "r²SCAN+rVV10 potentials and edges of a bulk crystal in our DFT code, 2 runs (7 to 18 atoms): 5 to 7 s each on 16 vCPUs (AMD EPYC).", "HSE06 band edges of a bulk crystal in our DFT code, 2 runs (7 to 18 atoms): 8 to 23 s each on 16 vCPUs (Intel Xeon).", "r²SCAN+rVV10 relaxation of a slab in our DFT code, 3 runs (108 to 276 atoms): 181 to 3,095 s each on 16 vCPUs (AMD EPYC, Intel Xeon).", "r²SCAN+rVV10 single point of a slab in our DFT code, 3 runs (108 to 276 atoms): 55 to 509 s each on 16 vCPUs (AMD EPYC)."]}